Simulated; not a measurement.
{"series": "Adsorption of the hydrides of Ge, As, Se and Br on GaN(0001), with NH₂ on three in four of the top Ga atoms and NH₃ on the rest", "what_changes": "the element", "about": "These values are gathered from the members' own records, and the series may have further members that aren't given here. A pair of members is compared in the methods that have both. The methods disagree on it if two put it in opposite orders, each by more than any stated margin, and it's otherwise too close to tell if one is within that margin. Signs are counted likewise. A percentage is null where the mean size is within the margin. Agreement between methods doesn't show that they're right.", "quantities": [{"quantity": "adsorption energy, in eV", "methods_and_checks": ["Plane-wave PAW DFT, with one adsorbate in a periodic slab's cell. A learned potential proposed the poses, r²SCAN+rVV10 relaxed the best, and the other functionals took its lowest structure, which they relaxed again on metals and left as it was elsewhere, so another form may be lower in them. Each value is for the lowest structure found in which the adsorbate stays whole, counted from the clean slab and the free adsorbate, and is negative for binding. A member that reacted in every start, or in effect in its lowest structure, is missing. Reactions weren't searched for and no barrier was calculated, so a member with no remark on a lower product may be only metastable too. Members can also differ in their cell, as each one's coverage shows, and unlike surfaces in their slab's thickness and in how fully they're ended."], "members": [{"member": "GeH4", "note": "1.0 per nm²; no bond to the surface; its class is unchecked against measurements", "r²SCAN+rVV10": -0.22, "rev-vdW-DF2": -0.18, "RPBE-D3": -0.21, "HSE06-D3": -0.26, "ωB97M-V": -0.24}, {"member": "AsH3", "note": "1.0 per nm²; no bond to the surface; its class is unchecked against measurements", "r²SCAN+rVV10": -0.22, "rev-vdW-DF2": -0.19, "RPBE-D3": -0.22, "HSE06-D3": -0.28, "ωB97M-V": -0.24}, {"member": "HBr", "note": "1.0 per nm²; no bond to the surface; the search also met a lower product of a reaction, at -1.34 eV in r²SCAN+rVV10; its class is unchecked against measurements", "r²SCAN+rVV10": -0.22, "rev-vdW-DF2": -0.18, "RPBE-D3": -0.21, "HSE06-D3": -0.23, "ωB97M-V": -0.21}], "agreement": {"margin": 0.05, "all methods": {"on_each_member's_sign": {"agree": 3, "disagree": 0}, "on_each_pair's_order": {"agree": 0, "disagree": 0, "too_close_to_tell": 3}}, "rev-vdW-DF2 against r²SCAN+rVV10": {"on_each_member's_sign": {"agree": 3, "disagree": 0}, "on_each_pair's_order": {"agree": 0, "disagree": 0, "too_close_to_tell": 3}, "mean_difference": 0.0367, "mean_absolute_difference_as_percent_of_the_mean_size": 16.7, "mean_absolute_difference_in_changes_between_members_as_percent_of_their_mean_size": null}, "RPBE-D3 against r²SCAN+rVV10": {"on_each_member's_sign": {"agree": 3, "disagree": 0}, "on_each_pair's_order": {"agree": 0, "disagree": 0, "too_close_to_tell": 3}, "mean_difference": 0.00667, "mean_absolute_difference_as_percent_of_the_mean_size": 3.0, "mean_absolute_difference_in_changes_between_members_as_percent_of_their_mean_size": null}, "HSE06-D3 against r²SCAN+rVV10": {"on_each_member's_sign": {"agree": 3, "disagree": 0}, "on_each_pair's_order": {"agree": 0, "disagree": 0, "too_close_to_tell": 3}, "mean_difference": -0.0367, "mean_absolute_difference_as_percent_of_the_mean_size": 16.7, "mean_absolute_difference_in_changes_between_members_as_percent_of_their_mean_size": null}, "ωB97M-V against r²SCAN+rVV10": {"on_each_member's_sign": {"agree": 3, "disagree": 0}, "on_each_pair's_order": {"agree": 0, "disagree": 0, "too_close_to_tell": 3}, "mean_difference": -0.01, "mean_absolute_difference_as_percent_of_the_mean_size": 7.6, "mean_absolute_difference_in_changes_between_members_as_percent_of_their_mean_size": null}}}]}